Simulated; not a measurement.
{"series": "Adsorption of NH3 on rutile TiO₂(110)", "what_changes": "how the surface is ended", "about": "These values are gathered from the members' own records, and the series may have further members that aren't given here. A pair of members is compared in the methods that have both. The methods disagree on it if two put it in opposite orders, each by more than any stated margin, and it's otherwise too close to tell if one is within that margin. Signs are counted likewise. A percentage is null where the mean size is within the margin. Agreement between methods doesn't show that they're right.", "quantities": [{"quantity": "adsorption energy, in eV", "methods_and_checks": ["Plane-wave PAW DFT, with one adsorbate in a periodic slab's cell. A learned potential proposed the poses, r²SCAN+rVV10 relaxed the best, and the other functionals took its lowest structure, which they relaxed again on metals and left as it was elsewhere, so another form may be lower in them. Each value is for the lowest structure found in which the adsorbate stays whole, counted from the clean slab and the free adsorbate, and is negative for binding. A member that reacted in every start, or in effect in its lowest structure, is missing. Reactions weren't searched for and no barrier was calculated, so a member with no remark on a lower product may be only metastable too. Members can also differ in their cell, as each one's coverage shows, and unlike surfaces in their slab's thickness and in how fully they're ended."], "members": [{"member": "bare rutile TiO₂(110)", "note": "0.9 per nm²; N bonded to the surface's Ti at 2.23 Å, hydrogen-bonded", "r²SCAN+rVV10": -1.42, "rev-vdW-DF2": -1.28, "RPBE-D3": -1.24, "HSE06-D3": -1.43, "ωB97M-V": -1.43}, {"member": "chlorinated rutile TiO₂(110), with 2.6 terminal Cl and 2.6 bridging Cl per nm²", "note": "0.9 per nm²; N bonded to the surface's Ti at 2.20 Å, hydrogen-bonded; its class is unchecked against measurements", "r²SCAN+rVV10": -1.61, "rev-vdW-DF2": -1.43, "RPBE-D3": -1.4, "HSE06-D3": -1.63, "ωB97M-V": -1.65}, {"member": "fluorinated rutile TiO₂(110), with 5.2 terminal F and 5.2 bridging F per nm²", "note": "0.9 per nm²; N bonded to the surface's Ti at 2.23 Å, hydrogen-bonded; counted from a metastable form of the clean slab; its class is unchecked against measurements", "r²SCAN+rVV10": -0.88, "rev-vdW-DF2": -0.74, "RPBE-D3": -0.65, "HSE06-D3": -0.82, "ωB97M-V": -0.82}], "agreement": {"margin": 0.05, "all methods": {"on_each_member's_sign": {"agree": 3, "disagree": 0}, "on_each_pair's_order": {"agree": 3, "disagree": 0}}, "rev-vdW-DF2 against r²SCAN+rVV10": {"on_each_member's_sign": {"agree": 3, "disagree": 0}, "on_each_pair's_order": {"agree": 3, "disagree": 0}, "mean_difference": 0.153, "mean_absolute_difference_as_percent_of_the_mean_size": 11.8, "mean_absolute_difference_in_changes_between_members_as_percent_of_their_mean_size": 5.5}, "RPBE-D3 against r²SCAN+rVV10": {"on_each_member's_sign": {"agree": 3, "disagree": 0}, "on_each_pair's_order": {"agree": 3, "disagree": 0}, "mean_difference": 0.207, "mean_absolute_difference_as_percent_of_the_mean_size": 15.9, "mean_absolute_difference_in_changes_between_members_as_percent_of_their_mean_size": 6.8}, "HSE06-D3 against r²SCAN+rVV10": {"on_each_member's_sign": {"agree": 3, "disagree": 0}, "on_each_pair's_order": {"agree": 3, "disagree": 0}, "mean_difference": 0.01, "mean_absolute_difference_as_percent_of_the_mean_size": 2.3, "mean_absolute_difference_in_changes_between_members_as_percent_of_their_mean_size": 11.0}, "ωB97M-V against r²SCAN+rVV10": {"on_each_member's_sign": {"agree": 3, "disagree": 0}, "on_each_pair's_order": {"agree": 3, "disagree": 0}, "mean_difference": 0.00333, "mean_absolute_difference_as_percent_of_the_mean_size": 2.8, "mean_absolute_difference_in_changes_between_members_as_percent_of_their_mean_size": 13.7}}}]}